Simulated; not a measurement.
{"formula": "La4Ir4Ge3", "space_group": "C2/c", "property": "orbital make-up of the electronic states", "method": {"name": "r²SCAN, with Löwdin's projections of the states", "program": "our DFT code", "known_error": "In our tests on 61 crystals, our DFT code and VASP agreed within 0.05 eV on a centre and 1 point on a share nine times in ten, but another choice of orbitals often changes a share by 10 to 60% of itself, and typically moves a centre by 0.1 eV, or by 0.3 for an early metal's d and 0.7 for a metal's p."}, "notes": ["Our DFT code projects the states on free atoms' orbitals, made orthogonal by Löwdin's method, and our own script averages over energy, so counts and shares are approximate.", "A shell's centre is the mean energy of the middle 80% of its filled states, over all its element's atoms, and its marks are the means around their 10% and 90% points. Its count includes its share of the bonds, so a formally empty shell has one too.", "Energies are from the Fermi level, and states are counted down to −12 eV, or −17 for La 5d, Ge 4s and Ge 4p. A shell may have gaps between its marks, so its centre is a mean and needn't be a level. Weight in a distant band can pull a mark far out, and the centre too.", "Densities of states are of both spins, and are converged to about 5%, except beside narrow peaks and in dips. Those at the Fermi level are averaged over about 0.1 eV, so beside a steep edge they take in its tail.", "The rest of the states lies in shells that aren't named, such as most elements' outer s, or in no orbital, as between the atoms. Most metals' empty p shells aren't projected on, so their neighbours' counts and shares take in part of that weight.", "The d shell of La is wide enough to take in part of the neighbours' states, so its weight in the filled states and at the Fermi level can be too high.", "The f shell of La is empty in the free atom, so its count is mixed in from other states, and its weight in the filled states and at the Fermi level depends much on the projection.", "These states are calculated without spin–orbit coupling, which would split Ir 5d."], "values": {"filled_shells": {"La 5d": {"electrons_per_atom": 2.1, "centre_eV": -2.86, "lower_mark_eV": -6.8, "upper_mark_eV": -0.6}, "La 4f": {"electrons_per_atom": 0.2, "centre_eV": -2.11, "lower_mark_eV": -4.1, "upper_mark_eV": -0.4}, "Ir 5d": {"electrons_per_atom": 8.0, "centre_eV": -2.81, "lower_mark_eV": -4.5, "upper_mark_eV": -1.5}, "Ge 4s": {"electrons_per_atom": 1.3, "centre_eV": -9.27, "lower_mark_eV": -9.9, "upper_mark_eV": -5.1}, "Ge 4p": {"electrons_per_atom": 2.8, "centre_eV": -3.36, "lower_mark_eV": -5.4, "upper_mark_eV": -0.8}}, "states_at_the_fermi_level_per_eV_per_atom": 0.31, "mean_states_per_eV_per_atom_in_ranges_from_the_fermi_level": {"−1.5 to 0 eV": 0.5, "−0.3 to 0 eV": 0.33, "0 to 0.3 eV": 0.38, "0 to 1.5 eV": 0.72}, "shares_at_the_fermi_level_percent": {"La 5d": 38, "Ir 5d": 25, "Ge 4p": 18, "La 4f": 6, "Ge 4s": 2, "the rest": 12}, "states_at_the_fermi_level_per_eV_per_atom_of_its_element": {"La 5d": 0.32, "La 4f": 0.049, "Ir 5d": 0.21, "Ge 4s": 0.018, "Ge 4p": 0.2}}, "structure": {"cell": {"a": 21.131, "b": 5.978, "c": 8.144, "beta": 111.58}, "sites": [["La", "8f", 0.0687, 0.1472, 0.1747], ["La", "8f", 0.1712, 0.3924, 0.9088], ["Ir", "8f", 0.0596, 0.3543, 0.5248], ["Ir", "8f", 0.2165, 0.1441, 0.3246], ["Ge", "4e", 0, 0.6113, 0.25], ["Ge", "8f", 0.1751, 0.1267, 0.5773]], "relaxed_in": "r²SCAN", "starting_structure": "a guess, made by putting other elements into another crystal's structure, and relaxing or resizing it with learned potentials"}, "ground_state": {"method": "r²SCAN", "program": "our DFT code", "energy_above_hull_meV_per_atom": 0, "magnetic_order": "none"}, "notes_on_the_results": {"notes": ["Within 1.5 eV of the Fermi level the density of states, per eV and atom and averaged over about 0.1 eV, is highest (1.04) at +0.90 eV. Within 1.5 eV of the Fermi level it is lowest (0.29) at −0.05 eV."]}, "run_times": {"this_property": ["Our DFT code, r²SCAN single point with density of states (22 atoms, 180 k-points, 1,296-point k-mesh for the density of states): 15 min on 16 vCPUs (AMD EPYC)."]}}